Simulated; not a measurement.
{"material": "P6₃/mmc WS₂(0001) on Pnma GdGaO₃(110)", "family": "junctions of semiconductors and insulators", "design": {"substrate": "GdGaO3", "film": "WS2", "fit": 1}, "method": "One abrupt interface between two stoichiometric slabs in vacuum, at 0 K, with the film strained to the substrate. Indices are on the axes of each space group's standard setting. Each crystal was relaxed beforehand in r²SCAN+rVV10 in VASP. The learned potential PET-MAD ranked its faces and endings, and with D3 chose the arrangement, and but for magnetic metals and some other magnets set the film's thinning and inner displacements and each slab's far face, which DFT holds as they are. r²SCAN+rVV10 in our DFT code (PAW, 480 eV, dipole correction) relaxed up to 6 Å on each side of the interface, and the same atoms of each slab alone, for up to three pairs of endings. The values are those of the pair with the highest work of separation less the cost of its two cuts, which is the potential's less what the bare slabs gain in DFT. Band edges are those of the unstrained bulk crystals in HSE06, plus any spin–orbit shift from r²SCAN in VASP, lined up by the atoms' potentials in each slab's middle, and followed to the interface along any field there.", "check_against_measurements": {"summary": "The valence offsets were compared with published measurements on 103 pairs, whatever face was measured, and the conduction offsets on 40, many of them derived from measured gaps. They were 0.91 and 0.93 eV off (root mean square). Half of the valence offsets were within 0.38 eV, but 19 missed by over 1 eV, and the worst by 3.9 eV. Sorted afterwards, those with a face that is said to be made neutral by a partly filled plane, or with a warning of a field, did no better than predicting no change, and those with a gap of over 6 eV were about 1.2 eV off. The work and the dipole are unchecked. About a fifth of the library was added after this comparison: most of its magnets, ordered alloys and semimetals, every crystal of over 24 atoms, and those with Pr, Nd or a noble gas.", "properties": {"valence offset": {"bar": "missed, with a mean error in a change of 0.92 eV, against a bar of 0.35 and 1.76 for predicting no change", "least_change_taken_as_resolved": "0.95 eV"}, "conduction offset": {"bar": "missed, with a mean error in a change of 0.70 eV, against a bar of 0.35 and 1.42 for predicting no change", "least_change_taken_as_resolved": "0.95 eV"}}}, "known_limit": "Where our DFT code holds a lanthanide's 4f shell in the core, it uses pslibrary's PAW files with an added f projector. That projector was set by agreement with VASP, so a repeat in VASP isn't wholly independent.", "warnings": ["The 4f electrons of Gd are held in the core, as for a trivalent atom, by pslibrary's PAW files with an added f projector that was set by agreement with VASP.", "Nothing tests how far the two crystals would react in time, or whether this interface could be grown. Other faces, endings or oxygen contents can give very different values."], "caution": "Some of these results are doubtful; see the notes after them.", "substrate": {"formula": "GdGaO3", "space_group": "Pnma", "lattice_lengths_A": [5.528, 7.578, 5.285], "face": "(110)", "cells_in_the_ending": 1, "outer_planes_before_relaxing": "O₂, GdO at 0.5 Å, Ga₂ at 1.3 Å, GdO at 2.0 Å (the cut goes through a plane of GdO₄, and leaves it partly filled, with O₂)", "on_the_relaxed_bare_face": "each element's outermost atom lies at a depth of 0.0 Å for O, 0.4 Å for Gd and 1.2 Å for Ga", "hse06_gap_eV": 5.82, "r2scan_rvv10_gap_without_spin_orbit_coupling_eV": 4.77, "spin_orbit_coupling_included": true, "bare_ionisation_energy_eV": 7.89, "bare_electron_affinity_eV": 2.07}, "film": {"formula": "WS2", "space_group": "P6_3/mmc", "lattice_lengths_A": [3.167, 3.167, 12.419], "face": "(0001)", "cells_in_the_ending": 1, "outer_planes_before_relaxing": "S, W at 1.6 Å", "on_the_relaxed_bare_face": "each element's outermost atom lies at a depth of 0.0 Å for S and 1.6 Å for W", "note": "The lattice lengths are the unstrained crystal's, and the bare levels the strained film's.", "hse06_gap_eV": 1.5, "r2scan_rvv10_gap_without_spin_orbit_coupling_eV": 1.11, "spin_orbit_coupling_included": true, "bare_ionisation_energy_eV": 5.31, "bare_electron_affinity_eV": 3.8}, "fit": "6 cells of WS₂(0001) on 1 of GdGaO₃(110), with [1-100] along [001], in 49.6 Å² and 162 atoms; the film is strained by −1.3% and −3.7% in the plane and +1.8% along its normal", "values": {"valence_offset_eV": 2.39, "conduction_offset_eV": -1.93, "work_of_separation_J_per_m2": 0.44, "shortest_distance_across_A": 2.86, "interface_dipole_eV": -0.2, "alignment": "straddling (type I), with the lower conduction edge in WS₂ and the higher valence edge in WS₂"}, "standard_errors": {}, "definitions": {"valence_offset_eV": "The film's valence edge less the substrate's.", "conduction_offset_eV": "The film's conduction edge less the substrate's.", "work_of_separation_J_per_m2": "The energy to part the interface into two relaxed slabs, with the film still strained.", "shortest_distance_across_A": "The shortest distance between an atom of the substrate and one of the film.", "interface_dipole_eV": "How far joining raises the film's levels against the substrate's, from where a common vacuum level puts them."}, "search": ["the learned potential PET-MAD, with D3's dispersion, relaxed 32 placings of 2 pairs of endings, and has a work of separation of 0.40 J/m² for this one", "GdGaO₃ ends, before relaxing and in one cell of its face, in O₂, GdO at 0.5 Å, Ga₂ at 1.3 Å, GdO at 2.0 Å (the cut goes through a plane of GdO₄, and leaves it partly filled, with O₂)", "WS₂ ends, before relaxing and in one cell of its face, in S, W at 1.6 Å", "the potential has no spin, and was given Y in place of Gd"], "other_endings": ["in the same DFT with GdGaO₃ ending in GdO, O at 0.4 Å, O at 0.7 Å, Ga₂ at 1.4 Å (the cut goes through a plane of Gd₂O₄, and leaves it partly filled, with GdO₂), which ranks 0.07 J/m² behind: valence offset +1.49 eV, conduction offset −2.83 eV, dipole +0.10 eV and work of separation 0.42 J/m², with a bare ionisation energy of 6.69 eV for GdGaO₃ and S–Gd nearest across (its joined cell's furthest atom, of S, moved 1.74 Å; less sure, for a rearranged joined cell and a rearranged bare slab)"], "bonding": "shortest distance across 2.86 Å (S–O, the film's atom first); contacts within 1.17 times their covalent radii and 0.7 Å of both atoms' shortest: S–Gd 6.1 per nm² at 3.16–3.35 Å", "structure": {"cell_A": [[5.285, 0.0, 0.0], [0.0, 9.381, 0.0], [0.0, 0.0, 57.6]], "symbols": "O O Gd O Ga Ga O Gd O O O O Gd O Ga Ga O Gd O O O O Gd O Ga Ga O Gd O O O O Gd O Ga Ga O Gd O O O O Gd O Ga Ga O Gd O O O O Gd O Ga Ga O Gd O O O O Gd O Ga Ga O Gd O O O O Gd O Ga Ga O Gd O O O O Gd O Ga Ga O Gd O O S W S S W S S W S S W S S W S S W S S W S S W S S W S S W S S W S S W S S W S S W S S W S S W S S W S S W S S W S S W S S W S S W S S W S S W S", "substrate_atoms": 90, "positions_from_the_learned_potential_A": [[2.1, 7.2, 6.55], [4.51, 8.83, 6.96], [0.09, 6.83, 7.02], [4.22, 4.75, 7.09], [0.12, 3.78, 8.03], [2.88, 8.29, 7.75], [1.42, 2.53, 8.22], [0.03, 0.68, 8.59], [0.81, 5.4, 8.76], [3.77, 7.03, 8.96], [1.09, 8.1, 8.97], [3.12, 0.43, 9.0], [2.94, 5.0, 9.03], [4.21, 2.98, 9.32], [2.56, 2.05, 9.92], [0.09, 6.75, 10.04], [0.99, 1.09, 10.64], [2.56, 8.49, 10.82], [2.06, 3.7, 10.84], [4.28, 5.37, 11.06], [1.61, 6.45, 11.2], [4.73, 8.14, 11.28], [5.18, 3.31, 11.41], [3.65, 1.38, 11.55], [0.0, 0.39, 12.2], [2.64, 5.08, 12.2], [1.6, 8.81, 12.86], [0.09, 6.82, 13.03], [0.53, 2.02, 13.18], [3.69, 3.79, 13.31], [1.05, 4.75, 13.32], [3.17, 6.52, 13.45], [2.73, 1.72, 13.59], [4.24, 9.11, 13.77], [2.64, 8.15, 14.43], [0.0, 3.46, 14.43], [1.05, 7.18, 15.09], [2.55, 5.19, 15.26], [2.12, 0.39, 15.41], [4.24, 2.16, 15.54], [1.6, 3.12, 15.55], [4.76, 4.89, 15.68], [5.2, 0.09, 15.83], [3.69, 7.48, 16.0], [0.0, 6.52, 16.66], [2.64, 1.83, 16.66], [1.6, 5.55, 17.32], [0.09, 3.56, 17.5], [0.53, 8.14, 17.64], [3.69, 0.53, 17.77], [1.05, 1.49, 17.79], [3.17, 3.26, 17.91], [2.73, 7.84, 18.06], [4.24, 5.86, 18.23], [2.64, 4.89, 18.9], [0.0, 0.2, 18.9], [1.05, 3.92, 19.56], [2.55, 1.93, 19.73], [2.12, 6.52, 19.88], [4.24, 8.28, 20.0], [1.6, 9.24, 20.02], [4.76, 1.63, 20.15], [5.2, 6.21, 20.29], [3.69, 4.23, 20.47], [0.02, 3.26, 21.11], [2.65, 7.94, 21.16], [1.64, 2.26, 21.77], [0.12, 0.34, 21.91], [0.56, 4.89, 22.06], [3.67, 6.58, 22.14], [1.01, 7.66, 22.27], [3.24, 9.32, 22.5], [2.73, 4.54, 22.49], [4.3, 2.55, 22.67], [2.73, 1.6, 23.4], [5.19, 6.29, 23.31], [1.09, 0.67, 24.01], [2.38, 8.01, 24.31], [2.17, 3.21, 24.31], [4.18, 4.92, 24.32], [1.51, 6.0, 24.36], [4.51, 7.65, 24.6], [5.26, 2.99, 24.7], [3.9, 1.15, 25.13], [5.2, 9.27, 25.32], [2.43, 4.74, 25.53], [1.13, 8.3, 26.22], [5.25, 6.25, 26.4], [0.79, 4.22, 26.35], [3.19, 5.91, 26.68], [2.54, 4.48, 51.05], [1.67, 2.92, 49.46], [2.54, 4.48, 47.88], [1.7, 2.92, 44.82], [2.57, 4.49, 43.23], [1.7, 2.92, 41.64], [2.58, 4.49, 38.5], [1.7, 2.92, 36.91], [2.57, 4.49, 35.32], [1.73, 2.94, 32.26], [2.59, 4.5, 30.66], [1.73, 2.93, 29.08], [2.54, 7.61, 51.05], [1.67, 6.05, 49.46], [2.54, 7.61, 47.88], [1.7, 6.05, 44.82], [2.57, 7.61, 43.23], [1.7, 6.05, 41.64], [2.58, 7.61, 38.5], [1.7, 6.05, 36.91], [2.57, 7.61, 35.32], [1.72, 6.07, 32.25], [2.59, 7.63, 30.66], [1.7, 6.07, 29.08], [5.19, 6.05, 51.05], [4.31, 4.48, 49.46], [5.18, 6.05, 47.88], [4.34, 4.49, 44.82], [5.21, 6.05, 43.23], [4.34, 4.49, 41.64], [5.22, 6.05, 38.5], [4.34, 4.49, 36.91], [5.22, 6.05, 35.32], [4.36, 4.5, 32.26], [5.23, 6.06, 30.68], [4.37, 4.49, 29.09], [2.54, 1.36, 51.05], [1.67, 9.17, 49.46], [2.54, 1.36, 47.88], [1.7, 9.18, 44.82], [2.57, 1.36, 43.23], [1.7, 9.18, 41.64], [2.58, 1.36, 38.5], [1.7, 9.18, 36.91], [2.57, 1.36, 35.32], [1.72, 9.19, 32.25], [2.6, 1.38, 30.67], [1.73, 9.2, 29.08], [5.19, 9.17, 51.05], [4.31, 7.61, 49.46], [5.18, 9.18, 47.88], [4.34, 7.61, 44.82], [5.21, 9.18, 43.23], [4.34, 7.61, 41.64], [5.22, 9.18, 38.5], [4.34, 7.61, 36.91], [5.22, 9.18, 35.32], [4.36, 7.63, 32.25], [5.24, 9.2, 30.66], [4.37, 7.63, 29.08], [5.19, 2.92, 51.05], [4.31, 1.36, 49.46], [5.18, 2.92, 47.88], [4.34, 1.36, 44.82], [5.21, 2.92, 43.23], [4.34, 1.36, 41.64], [5.22, 2.92, 38.5], [4.34, 1.36, 36.91], [5.22, 2.92, 35.32], [4.37, 1.37, 32.26], [5.25, 2.93, 30.67], [4.37, 1.38, 29.07]], "relaxed_positions_A": [[2.1, 7.2, 6.55], [4.51, 8.83, 6.96], [0.09, 6.83, 7.02], [4.22, 4.75, 7.09], [0.12, 3.78, 8.03], [2.88, 8.29, 7.75], [1.42, 2.53, 8.22], [0.03, 0.68, 8.59], [0.81, 5.4, 8.76], [3.77, 7.03, 8.96], [1.09, 8.1, 8.97], [3.12, 0.43, 9.0], [2.94, 5.0, 9.03], [4.21, 2.98, 9.32], [2.56, 2.05, 9.92], [0.09, 6.75, 10.04], [0.99, 1.09, 10.64], [2.56, 8.49, 10.82], [2.06, 3.7, 10.84], [4.28, 5.37, 11.06], [1.61, 6.45, 11.2], [4.73, 8.14, 11.28], [5.18, 3.31, 11.41], [3.65, 1.38, 11.55], [0.0, 0.39, 12.2], [2.64, 5.08, 12.2], [1.6, 8.81, 12.86], [0.09, 6.82, 13.03], [0.53, 2.02, 13.18], [3.69, 3.79, 13.31], [1.05, 4.75, 13.32], [3.17, 6.52, 13.45], [2.73, 1.72, 13.59], [4.24, 9.11, 13.77], [2.64, 8.15, 14.43], [0.0, 3.46, 14.43], [1.05, 7.18, 15.09], [2.55, 5.19, 15.26], [2.12, 0.39, 15.41], [4.24, 2.16, 15.54], [1.6, 3.12, 15.55], [4.76, 4.89, 15.68], [5.2, 0.09, 15.83], [3.69, 7.48, 16.0], [0.0, 6.52, 16.66], [2.64, 1.83, 16.66], [1.6, 5.55, 17.32], [0.09, 3.56, 17.5], [0.53, 8.14, 17.64], [3.69, 0.53, 17.77], [1.05, 1.49, 17.79], [3.17, 3.26, 17.91], [2.73, 7.84, 18.06], [4.24, 5.86, 18.23], [2.64, 4.89, 18.9], [0.0, 0.2, 18.9], [1.05, 3.92, 19.56], [2.55, 1.93, 19.73], [2.12, 6.52, 19.88], [4.24, 8.28, 20.0], [1.6, 9.24, 20.02], [4.76, 1.63, 20.15], [5.2, 6.21, 20.29], [3.69, 4.23, 20.47], [0.01, 3.25, 21.12], [2.64, 7.93, 21.17], [1.62, 2.28, 21.8], [0.11, 0.32, 21.94], [0.51, 4.86, 22.09], [3.68, 6.6, 22.17], [1.02, 7.63, 22.27], [3.2, 9.33, 22.5], [2.72, 4.54, 22.5], [4.27, 2.54, 22.68], [2.73, 1.6, 23.42], [5.2, 6.28, 23.32], [1.1, 0.68, 24.05], [2.41, 8.0, 24.36], [2.2, 3.21, 24.36], [4.17, 4.94, 24.39], [1.5, 5.97, 24.36], [4.58, 7.67, 24.57], [5.26, 2.98, 24.74], [3.88, 1.1, 25.13], [5.22, 9.28, 25.34], [2.44, 4.76, 25.55], [1.12, 8.32, 26.29], [5.26, 6.26, 26.43], [0.83, 4.23, 26.4], [3.14, 6.03, 26.65], [2.55, 4.51, 51.16], [1.67, 2.94, 49.57], [2.54, 4.51, 47.98], [1.7, 2.95, 44.92], [2.57, 4.51, 43.34], [1.7, 2.95, 41.75], [2.58, 4.51, 38.6], [1.7, 2.95, 37.01], [2.58, 4.51, 35.43], [1.71, 2.95, 32.3], [2.58, 4.51, 30.7], [1.72, 2.94, 29.11], [2.55, 7.64, 51.16], [1.67, 6.07, 49.57], [2.54, 7.64, 47.98], [1.7, 6.07, 44.92], [2.57, 7.64, 43.34], [1.7, 6.07, 41.75], [2.58, 7.64, 38.6], [1.7, 6.07, 37.01], [2.58, 7.64, 35.43], [1.71, 6.08, 32.29], [2.57, 7.65, 30.7], [1.7, 6.08, 29.12], [5.19, 6.07, 51.16], [4.32, 4.51, 49.57], [5.19, 6.07, 47.98], [4.34, 4.51, 44.92], [5.22, 6.07, 43.34], [4.34, 4.51, 41.75], [5.22, 6.07, 38.6], [4.35, 4.51, 37.01], [5.22, 6.07, 35.43], [4.35, 4.51, 32.29], [5.22, 6.07, 30.71], [4.35, 4.5, 29.12], [2.55, 1.38, 51.16], [1.67, 9.2, 49.57], [2.54, 1.38, 47.98], [1.7, 9.2, 44.92], [2.57, 1.38, 43.34], [1.7, 9.2, 41.75], [2.58, 1.38, 38.6], [1.7, 9.2, 37.01], [2.58, 1.38, 35.43], [1.71, 9.2, 32.3], [2.59, 1.39, 30.71], [1.72, 9.22, 29.11], [5.19, 9.2, 51.16], [4.32, 7.63, 49.57], [5.19, 9.2, 47.98], [4.34, 7.64, 44.92], [5.22, 9.2, 43.34], [4.34, 7.64, 41.75], [5.22, 9.2, 38.6], [4.35, 7.64, 37.01], [5.22, 9.2, 35.43], [4.35, 7.64, 32.29], [5.24, 9.21, 30.7], [4.35, 7.65, 29.11], [5.19, 2.94, 51.16], [4.32, 1.38, 49.57], [5.19, 2.95, 47.98], [4.34, 1.38, 44.92], [5.22, 2.95, 43.34], [4.34, 1.38, 41.75], [5.22, 2.95, 38.6], [4.35, 1.38, 37.01], [5.22, 2.95, 35.43], [4.36, 1.39, 32.3], [5.23, 2.95, 30.7], [4.36, 1.39, 29.11]], "largest_force_eV_per_A": 0.044}, "notes_on_the_results": {"warnings": ["GdGaO₃'s bare levels, and so the dipole, are those of its partly filled plane, and may be far from a real surface's. So may the line-up, where the crystals hardly bond.", "Alone, the slab of WS₂ has rearranged, moving an atom of S by 1.7 Å. Its bare levels are that slab's, and the work is measured against it."]}, "run_times": ["structure search with the learned potential PET-MAD and D3 (162 atoms): 324 s on 16 vCPUs (AMD EPYC).", "r²SCAN+rVV10 potentials and edges of a bulk crystal in our DFT code (20 atoms): 6 s on 16 vCPUs (AMD EPYC).", "HSE06 band edges of a bulk crystal in our DFT code (20 atoms): 21 s on 60 vCPUs (AMD EPYC).", "r²SCAN+rVV10 potentials and edges of a bulk crystal in our DFT code (6 atoms): 7 s on 16 vCPUs (AMD EPYC).", "HSE06 band edges of a bulk crystal in our DFT code (6 atoms): 10 s on 16 vCPUs (AMD EPYC).", "r²SCAN+rVV10 relaxation of a slab in our DFT code, 5 runs (90 to 162 atoms): 329 to 8,156 s each on 16 vCPUs (AMD EPYC, Intel Xeon).", "r²SCAN+rVV10 single point of a slab in our DFT code, 4 runs (90 to 162 atoms): 96 to 2,055 s each on 16 vCPUs (AMD EPYC, Intel Xeon).", "r²SCAN+rVV10 relaxation of a slab in our DFT code (72 atoms): 92 s on 16 vCPUs (Intel Xeon).", "r²SCAN+rVV10 single point of a slab in our DFT code (72 atoms): 51 s on 16 vCPUs (Intel Xeon)."]}